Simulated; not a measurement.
{"material": "Amm2 BaTiO₃(100) on P2₁/c Ag₂SiS₃(001)", "family": "junctions of semiconductors and insulators", "design": {"substrate": "Ag2SiS3", "film": "BaTiO3 Amm2", "fit": 1}, "method": "One abrupt interface between two stoichiometric slabs in vacuum, at 0 K, with the film strained to the substrate. Indices are on the axes of each space group's standard setting. Each crystal was relaxed beforehand in r²SCAN+rVV10 in VASP. The learned potential PET-MAD ranked its faces and endings, and with D3 chose the arrangement, and but for magnetic metals and some other magnets set the film's thinning and inner displacements and each slab's far face, which DFT holds as they are. r²SCAN+rVV10 in our DFT code (PAW, 480 eV, dipole correction) relaxed up to 6 Å on each side of the interface, and the same atoms of each slab alone, for up to three pairs of endings. The values are those of the pair with the highest work of separation less the cost of its two cuts, which is the potential's less what the bare slabs gain in DFT. Band edges are those of the unstrained bulk crystals in HSE06, plus any spin–orbit shift from r²SCAN in VASP, lined up by the atoms' potentials in each slab's middle, and followed to the interface along any field there.", "check_against_measurements": {"summary": "The valence offsets were compared with published measurements on 103 pairs, whatever face was measured, and the conduction offsets on 40, many of them derived from measured gaps. They were 0.91 and 0.93 eV off (root mean square). Half of the valence offsets were within 0.38 eV, but 19 missed by over 1 eV, and the worst by 3.9 eV. Sorted afterwards, those with a face that is said to be made neutral by a partly filled plane, or with a warning of a field, did no better than predicting no change, and those with a gap of over 6 eV were about 1.2 eV off. The work and the dipole are unchecked. About a fifth of the library was added after this comparison: most of its magnets, ordered alloys and semimetals, every crystal of over 24 atoms, and those with Pr, Nd or a noble gas.", "properties": {"valence offset": {"bar": "missed, with a mean error in a change of 0.92 eV, against a bar of 0.35 and 1.76 for predicting no change", "least_change_taken_as_resolved": "0.95 eV"}, "conduction offset": {"bar": "missed, with a mean error in a change of 0.70 eV, against a bar of 0.35 and 1.42 for predicting no change", "least_change_taken_as_resolved": "0.95 eV"}}}, "warnings": ["Nothing tests how far the two crystals would react in time, or whether this interface could be grown. Other faces, endings or oxygen contents can give very different values."], "caution": "Some of these results are doubtful; see the notes after them.", "substrate": {"formula": "Ag2SiS3", "space_group": "P2_1/c", "lattice_lengths_A": [6.587, 6.612, 13.043], "face": "(001)", "cells_in_the_ending": 1, "outer_planes_before_relaxing": "Ag, S₂ at 1.2 Å, Ag at 1.7 Å, Si₂S at 2.8 Å (the cut goes through a plane of Ag₂, and leaves it partly filled, with Ag)", "on_the_relaxed_bare_face": "each element's outermost atom lies at a depth of 0.0 Å for Ag, 0.1 Å for S and 2.0 Å for Si", "hse06_gap_eV": 2.51, "r2scan_rvv10_gap_without_spin_orbit_coupling_eV": 1.82, "spin_orbit_coupling_included": true, "bare_ionisation_energy_eV": 6.13, "bare_electron_affinity_eV": 3.62}, "film": {"formula": "BaTiO3", "space_group": "Amm2", "lattice_lengths_A": [3.972, 5.668, 5.683], "face": "(100)", "cells_in_the_ending": 1, "outer_planes_before_relaxing": "BaO, TiO₂ at 2.0 Å", "on_the_relaxed_bare_face": "each element's outermost atom lies at a depth of 0.0 Å for O, 0.1 Å for Ba and 1.8 Å for Ti", "note": "The lattice lengths are the unstrained crystal's, and the bare levels the strained film's.", "hse06_gap_eV": 3.52, "r2scan_rvv10_gap_without_spin_orbit_coupling_eV": 2.44, "spin_orbit_coupling_included": true, "bare_ionisation_energy_eV": 4.16, "bare_electron_affinity_eV": 0.64}, "fit": "5 cells of BaTiO₃(100) on 2 of Ag₂SiS₃(001), with [03-1] along [110], in 87.1 Å² and 221 atoms; the film is strained by +4.2% and +3.9% in the plane and −2.4% along its normal", "values": {"valence_offset_eV": 0.29, "conduction_offset_eV": 1.3, "work_of_separation_J_per_m2": 0.6, "shortest_distance_across_A": 2.12, "interface_dipole_eV": -1.68, "alignment": "staggered (type II), with the lower conduction edge in Ag₂SiS₃ and the higher valence edge in BaTiO₃"}, "standard_errors": {"work_of_separation_J_per_m2": 0.01, "valence_offset_eV": 0.04, "conduction_offset_eV": 0.04, "interface_dipole_eV": 0.05, "shortest_distance_across_A": 0.02}, "definitions": {"valence_offset_eV": "The film's valence edge less the substrate's.", "conduction_offset_eV": "The film's conduction edge less the substrate's.", "work_of_separation_J_per_m2": "The energy to part the interface into two relaxed slabs, with the film still strained.", "shortest_distance_across_A": "The shortest distance between an atom of the substrate and one of the film.", "interface_dipole_eV": "How far joining raises the film's levels against the substrate's, from where a common vacuum level puts them.", "standard_errors": "Rough allowances for tied endings, a field in a slab, charge in r²SCAN's bands or a semimetal's gap on the k-mesh. They aren't statistical, and leave out the method's own error."}, "search": ["the learned potential PET-MAD, with D3's dispersion, relaxed 128 placings of 4 pairs of endings, and has a work of separation of 0.68 J/m² for this one", "Ag₂SiS₃ ends, before relaxing and in one cell of its face, in Ag, S₂ at 1.2 Å, Ag at 1.7 Å, Si₂S at 2.8 Å (the cut goes through a plane of Ag₂, and leaves it partly filled, with Ag)", "BaTiO₃ ends, before relaxing and in one cell of its face, in BaO, TiO₂ at 2.0 Å"], "other_endings": ["in the same DFT with Ag₂SiS₃ ending in Ag, S₂ at 1.1 Å, Ag at 1.6 Å, Si₂S at 2.8 Å (the cut goes through a plane of Ag₂, and leaves it partly filled, with Ag), which ranks 0.02 J/m² behind: valence offset +0.20 eV, conduction offset +1.21 eV, dipole −1.78 eV and work of separation 0.59 J/m², with a bare ionisation energy of 6.14 eV for Ag₂SiS₃ and O–Ag nearest across (its joined cell's furthest atom, of Ag, moved 1.64 Å; less sure, for a rearranged joined cell)", "in the same DFT with BaTiO₃ ending in TiO₂, BaO at 2.0 Å, which ranks 0.02 J/m² behind: valence offset −1.70 eV, conduction offset −0.70 eV, dipole −0.53 eV and work of separation 0.58 J/m², with a bare ionisation energy of 7.30 eV for BaTiO₃ and O–Ag nearest across (its joined cell's furthest atom, of Ag, moved 1.26 Å; less sure, for a rearranged joined cell)", "another pair of endings ties with the first, in this ranking or in the potential's alone, so its values could have come first"], "bonding": "shortest distance across 2.12 Å (O–Ag, the film's atom first); contacts within 1.17 times their covalent radii and 0.7 Å of both atoms' shortest: O–Ag 2.3 per nm² at 2.12–2.19 Å, Ba–S 4.6 per nm² at 3.27–3.58 Å, Ba–Ag 2.3 per nm² at 3.94–4.11 Å", "structure": {"cell_A": [[6.587, 6.612, 0.0], [-6.587, 6.612, 0.0], [0.0, 0.0, 56.0]], "symbols": "Ag S S Ag S Si Si S Ag S S Ag Ag S S Ag S Si Si S Ag S S Ag Ag S S Ag S Si Si S Ag S S Ag Ag S S Ag S Si Si S Ag S S Ag Ag S S Ag S Si Si S Ag S S Ag Ag S S Ag S Si Si S Ag S S Ag Ag S S Ag S Si Si S Ag S S Ag Ag S S Ag S Si Si S Ag S S Ag Ti O O Ba O Ti O O Ba O Ti O O Ba O Ti O O Ba O Ti O O Ba O Ti O O Ba O Ti O O Ba O Ti O O Ba O Ti O O Ba O Ti O O Ba O Ti O O Ba O Ti O O Ba O Ti O O Ba O Ti O O Ba O Ti O O Ba O Ti O O Ba O Ti O O Ba O Ti O O Ba O Ti O O Ba O Ti O O Ba O Ti O O Ba O Ti O O Ba O Ti O O Ba O Ti O O Ba O Ti O O Ba O", "substrate_atoms": 96, "positions_from_the_learned_potential_A": [[1.05, 6.54, 7.35], [-0.57, 8.28, 7.42], [2.57, 4.67, 7.57], [0.33, 3.82, 8.35], [-3.5, 7.78, 9.13], [-1.34, 7.65, 9.26], [3.2, 5.61, 9.33], [5.35, 5.49, 9.58], [1.73, 2.57, 10.72], [-0.69, 8.62, 11.01], [2.25, 4.99, 11.11], [-2.39, 10.14, 12.2], [-5.78, 6.83, 12.24], [-3.85, 8.29, 13.33], [-0.91, 11.93, 13.38], [3.27, 5.88, 13.86], [-0.4, 8.79, 14.82], [1.76, 2.28, 15.08], [-0.29, 10.94, 15.12], [1.87, 4.44, 15.38], [-1.81, 7.34, 16.34], [-4.22, 7.91, 16.82], [-1.28, 11.55, 16.87], [0.66, 6.39, 17.97], [-2.73, 9.69, 18.0], [-0.8, 8.24, 19.1], [2.14, 4.6, 19.15], [-0.27, 10.65, 19.63], [-3.94, 7.74, 20.59], [-1.78, 7.64, 20.85], [2.76, 5.59, 20.89], [4.92, 5.48, 21.15], [1.24, 2.57, 22.11], [-1.17, 8.62, 22.59], [1.77, 4.98, 22.64], [-2.88, 10.14, 23.73], [-6.27, 6.83, 23.76], [-4.35, 8.34, 24.89], [5.15, 5.36, 24.94], [2.67, 5.77, 25.36], [-0.78, 8.79, 26.29], [1.26, 2.29, 26.65], [-0.77, 10.93, 26.61], [1.37, 4.42, 27.06], [-2.26, 7.14, 27.4], [-4.6, 7.83, 28.31], [-1.63, 11.52, 28.43], [-2.91, 9.5, 29.06], [-5.54, 6.54, 7.35], [-0.57, 1.67, 7.42], [-4.02, 4.67, 7.57], [0.33, 10.43, 8.35], [3.08, 7.78, 9.13], [5.25, 7.65, 9.26], [-3.39, 5.61, 9.33], [-1.24, 5.49, 9.58], [1.73, 9.19, 10.72], [-0.69, 2.0, 11.01], [-4.34, 4.99, 11.11], [-2.39, 3.53, 12.2], [0.81, 6.83, 12.24], [2.74, 8.29, 13.33], [-0.91, 5.32, 13.38], [-3.32, 5.88, 13.86], [-0.4, 2.18, 14.82], [1.76, 8.89, 15.08], [-0.29, 4.33, 15.12], [1.87, 11.05, 15.38], [4.78, 7.34, 16.34], [2.37, 7.91, 16.82], [-1.28, 4.94, 16.87], [-5.93, 6.39, 17.97], [-2.73, 3.08, 18.0], [-0.8, 1.63, 19.1], [-4.45, 4.6, 19.15], [-0.27, 4.04, 19.63], [2.65, 7.74, 20.59], [4.81, 7.64, 20.85], [-3.83, 5.59, 20.89], [-1.67, 5.48, 21.15], [1.24, 9.19, 22.11], [-1.17, 2.01, 22.59], [-4.81, 4.98, 22.64], [-2.88, 3.53, 23.73], [0.32, 6.83, 23.76], [2.34, 8.25, 24.93], [-1.35, 5.28, 25.0], [-3.79, 5.9, 25.1], [-0.89, 2.14, 26.48], [1.38, 8.88, 26.67], [-0.8, 4.3, 26.77], [1.41, 11.1, 26.78], [4.06, 7.15, 27.73], [1.91, 8.1, 28.5], [-1.76, 4.92, 28.51], [-4.38, 5.15, 29.03], [1.06, 8.04, 48.54], [1.78, 9.67, 48.65], [-0.69, 8.43, 48.65], [-0.22, 10.59, 46.82], [1.18, 7.79, 46.71], [1.04, 8.07, 44.76], [1.76, 9.74, 44.77], [-0.73, 8.49, 44.77], [-0.22, 10.61, 42.84], [1.18, 7.79, 42.84], [1.04, 8.07, 40.9], [1.77, 9.74, 40.9], [-0.73, 8.5, 40.9], [-0.22, 10.61, 38.97], [1.18, 7.79, 38.97], [1.04, 8.07, 37.02], [1.77, 9.74, 37.03], [-0.73, 8.5, 37.03], [-0.22, 10.62, 35.1], [1.18, 7.78, 35.13], [1.06, 8.08, 33.14], [1.79, 9.79, 33.12], [-0.76, 8.55, 33.18], [-0.23, 10.65, 31.29], [1.13, 7.73, 31.35], [-0.26, 4.08, 48.54], [0.46, 5.7, 48.65], [-2.01, 4.47, 48.65], [-1.53, 6.62, 46.82], [-0.14, 3.82, 46.71], [-0.27, 4.1, 44.76], [0.44, 5.77, 44.77], [-2.05, 4.53, 44.77], [-1.54, 6.64, 42.84], [-0.14, 3.82, 42.84], [-0.27, 4.1, 40.9], [0.45, 5.77, 40.9], [-2.04, 4.54, 40.9], [-1.54, 6.64, 38.97], [-0.14, 3.82, 38.97], [-0.27, 4.1, 37.02], [0.45, 5.77, 37.03], [-2.04, 4.54, 37.03], [-1.53, 6.65, 35.09], [-0.14, 3.81, 35.13], [-0.3, 4.07, 33.12], [0.42, 5.79, 33.17], [-2.11, 4.55, 33.1], [-1.48, 6.68, 31.27], [-0.09, 3.78, 31.33], [5.01, 6.72, 48.54], [-0.85, 1.74, 48.65], [3.26, 7.11, 48.65], [3.74, 9.27, 46.82], [5.13, 6.47, 46.71], [5.0, 6.75, 44.76], [-0.87, 1.81, 44.77], [3.22, 7.17, 44.77], [3.73, 9.28, 42.84], [5.13, 6.47, 42.84], [5.0, 6.74, 40.9], [-0.87, 1.81, 40.9], [3.23, 7.18, 40.9], [3.73, 9.28, 38.97], [5.13, 6.47, 38.97], [5.0, 6.74, 37.02], [-0.87, 1.81, 37.03], [3.23, 7.18, 37.03], [3.73, 9.29, 35.09], [5.13, 6.45, 35.13], [4.96, 6.74, 33.12], [-0.91, 1.85, 33.18], [3.16, 7.19, 33.16], [3.74, 9.31, 31.2], [5.13, 6.49, 31.32], [-2.9, 9.37, 48.54], [-2.17, 10.99, 48.65], [1.95, 3.15, 48.65], [2.42, 5.3, 46.82], [-2.77, 9.11, 46.71], [-2.91, 9.39, 44.76], [4.4, 4.45, 44.77], [1.91, 3.2, 44.77], [2.41, 5.32, 42.84], [-2.77, 9.11, 42.84], [-2.91, 9.39, 40.9], [4.4, 4.45, 40.9], [1.91, 3.21, 40.9], [2.41, 5.32, 38.97], [-2.77, 9.11, 38.97], [-2.91, 9.39, 37.02], [4.4, 4.45, 37.03], [1.91, 3.21, 37.03], [2.39, 5.32, 35.09], [-2.78, 9.11, 35.11], [-2.88, 9.39, 33.13], [4.39, 4.5, 33.15], [1.92, 3.21, 33.15], [2.33, 5.4, 31.23], [-2.7, 9.11, 31.26], [-4.22, 5.4, 48.54], [-3.49, 7.03, 48.65], [0.63, 12.4, 48.65], [1.1, 1.34, 46.82], [-4.09, 5.14, 46.71], [-4.23, 5.43, 44.76], [-3.51, 7.09, 44.77], [0.59, 12.46, 44.77], [1.1, 1.35, 42.84], [-4.09, 5.15, 42.84], [-4.23, 5.42, 40.9], [-3.5, 7.09, 40.9], [0.59, 12.47, 40.9], [1.1, 1.35, 38.97], [-4.09, 5.15, 38.97], [-4.23, 5.42, 37.02], [-3.5, 7.09, 37.03], [0.59, 12.47, 37.03], [1.09, 1.35, 35.09], [-4.09, 5.15, 35.1], [-4.2, 5.39, 33.12], [-3.5, 7.1, 33.11], [0.6, 12.47, 33.15], [1.03, 1.37, 31.35], [-4.14, 5.13, 31.19]], "relaxed_positions_A": [[1.05, 6.54, 7.35], [-0.57, 8.28, 7.42], [2.57, 4.67, 7.57], [0.33, 3.82, 8.35], [-3.5, 7.78, 9.13], [-1.34, 7.65, 9.26], [3.2, 5.61, 9.33], [5.35, 5.49, 9.58], [1.73, 2.57, 10.72], [-0.69, 8.62, 11.01], [2.25, 4.99, 11.11], [-2.39, 10.14, 12.2], [-5.78, 6.83, 12.24], [-3.85, 8.29, 13.33], [-0.91, 11.93, 13.38], [3.27, 5.88, 13.86], [-0.4, 8.79, 14.82], [1.76, 2.28, 15.08], [-0.29, 10.94, 15.12], [1.87, 4.44, 15.38], [-1.81, 7.34, 16.34], [-4.22, 7.91, 16.82], [-1.28, 11.55, 16.87], [0.66, 6.39, 17.97], [-2.73, 9.69, 18.0], [-0.8, 8.24, 19.1], [2.14, 4.6, 19.15], [-0.27, 10.65, 19.63], [-3.94, 7.74, 20.59], [-1.78, 7.64, 20.85], [2.76, 5.59, 20.89], [4.92, 5.48, 21.15], [1.24, 2.57, 22.11], [-1.17, 8.62, 22.59], [1.77, 4.98, 22.64], [-2.88, 10.14, 23.73], [-6.27, 6.83, 23.76], [-4.36, 8.33, 24.83], [5.18, 5.32, 24.9], [2.74, 5.81, 25.41], [-0.76, 8.78, 26.28], [1.29, 2.28, 26.63], [-0.75, 10.93, 26.61], [1.4, 4.42, 27.02], [-2.22, 7.18, 27.5], [-4.58, 7.82, 28.27], [-1.6, 11.52, 28.43], [-2.92, 9.51, 29.12], [-5.54, 6.54, 7.35], [-0.57, 1.67, 7.42], [-4.02, 4.67, 7.57], [0.33, 10.43, 8.35], [3.08, 7.78, 9.13], [5.25, 7.65, 9.26], [-3.39, 5.61, 9.33], [-1.24, 5.49, 9.58], [1.73, 9.19, 10.72], [-0.69, 2.0, 11.01], [-4.34, 4.99, 11.11], [-2.39, 3.53, 12.2], [0.81, 6.83, 12.24], [2.74, 8.29, 13.33], [-0.91, 5.32, 13.38], [-3.32, 5.88, 13.86], [-0.4, 2.18, 14.82], [1.76, 8.89, 15.08], [-0.29, 4.33, 15.12], [1.87, 11.05, 15.38], [4.78, 7.34, 16.34], [2.37, 7.91, 16.82], [-1.28, 4.94, 16.87], [-5.93, 6.39, 17.97], [-2.73, 3.08, 18.0], [-0.8, 1.63, 19.1], [-4.45, 4.6, 19.15], [-0.27, 4.04, 19.63], [2.65, 7.74, 20.59], [4.81, 7.64, 20.85], [-3.83, 5.59, 20.89], [-1.67, 5.48, 21.15], [1.24, 9.19, 22.11], [-1.17, 2.01, 22.59], [-4.81, 4.98, 22.64], [-2.88, 3.53, 23.73], [0.32, 6.83, 23.76], [2.33, 8.24, 24.85], [-1.33, 5.25, 24.94], [-3.74, 5.92, 25.19], [-0.86, 2.15, 26.48], [1.4, 8.86, 26.64], [-0.78, 4.31, 26.75], [1.44, 11.08, 26.78], [4.15, 7.17, 27.79], [1.93, 8.02, 28.43], [-1.74, 4.92, 28.48], [-4.42, 5.06, 29.08], [1.01, 8.05, 48.57], [1.73, 9.68, 48.68], [-0.74, 8.44, 48.69], [-0.26, 10.6, 46.85], [1.13, 7.79, 46.74], [0.99, 8.08, 44.79], [1.71, 9.74, 44.8], [-0.78, 8.5, 44.8], [-0.27, 10.61, 42.87], [1.13, 7.8, 42.88], [0.99, 8.07, 40.93], [1.72, 9.74, 40.94], [-0.77, 8.51, 40.94], [-0.27, 10.61, 39.0], [1.13, 7.8, 39.0], [0.99, 8.07, 37.06], [1.72, 9.74, 37.06], [-0.77, 8.51, 37.06], [-0.27, 10.62, 35.14], [1.13, 7.8, 35.15], [1.02, 8.08, 33.17], [1.74, 9.8, 33.15], [-0.8, 8.55, 33.19], [-0.29, 10.64, 31.36], [1.1, 7.74, 31.37], [-0.31, 4.08, 48.57], [0.41, 5.71, 48.68], [-2.06, 4.47, 48.69], [-1.58, 6.63, 46.85], [-0.19, 3.83, 46.74], [-0.32, 4.11, 44.79], [0.4, 5.78, 44.8], [-2.09, 4.53, 44.8], [-1.59, 6.65, 42.87], [-0.19, 3.83, 42.88], [-0.32, 4.1, 40.93], [0.4, 5.78, 40.94], [-2.09, 4.54, 40.94], [-1.59, 6.65, 39.0], [-0.19, 3.83, 39.0], [-0.32, 4.1, 37.06], [0.4, 5.78, 37.06], [-2.09, 4.54, 37.06], [-1.57, 6.65, 35.14], [-0.19, 3.82, 35.14], [-0.34, 4.07, 33.15], [0.38, 5.79, 33.19], [-2.16, 4.55, 33.13], [-1.52, 6.67, 31.34], [-0.14, 3.78, 31.35], [4.96, 6.73, 48.57], [-0.9, 1.74, 48.68], [3.21, 7.12, 48.69], [3.69, 9.28, 46.85], [5.08, 6.47, 46.74], [4.95, 6.75, 44.79], [-0.92, 1.81, 44.8], [3.18, 7.18, 44.8], [3.68, 9.29, 42.87], [5.08, 6.47, 42.88], [4.95, 6.75, 40.93], [-0.92, 1.81, 40.94], [3.18, 7.19, 40.94], [3.68, 9.29, 39.0], [5.08, 6.47, 39.0], [4.95, 6.75, 37.06], [-0.92, 1.81, 37.06], [3.18, 7.19, 37.06], [3.69, 9.29, 35.14], [5.09, 6.46, 35.14], [4.92, 6.74, 33.16], [-0.95, 1.85, 33.2], [3.12, 7.2, 33.19], [3.7, 9.28, 31.28], [5.06, 6.5, 31.33], [-2.95, 9.37, 48.57], [-2.22, 11.0, 48.68], [1.9, 3.15, 48.69], [2.37, 5.31, 46.85], [-2.82, 9.12, 46.74], [-2.96, 9.4, 44.79], [4.35, 4.46, 44.8], [1.86, 3.21, 44.8], [2.36, 5.32, 42.87], [-2.82, 9.12, 42.88], [-2.96, 9.39, 40.93], [4.35, 4.46, 40.94], [1.86, 3.22, 40.94], [2.36, 5.32, 39.0], [-2.82, 9.12, 39.0], [-2.96, 9.39, 37.06], [4.35, 4.46, 37.06], [1.86, 3.22, 37.06], [2.35, 5.33, 35.14], [-2.82, 9.11, 35.12], [-2.93, 9.39, 33.18], [4.34, 4.49, 33.17], [1.87, 3.21, 33.17], [2.29, 5.39, 31.31], [-2.76, 9.1, 31.26], [-4.26, 5.4, 48.57], [-3.54, 7.03, 48.68], [0.58, 12.41, 48.69], [1.05, 1.34, 46.85], [-4.14, 5.15, 46.74], [-4.28, 5.43, 44.79], [-3.56, 7.1, 44.8], [0.54, 12.46, 44.8], [1.05, 1.36, 42.87], [-4.14, 5.15, 42.88], [-4.28, 5.43, 40.93], [-3.55, 7.1, 40.94], [0.54, 12.48, 40.94], [1.05, 1.36, 39.0], [-4.14, 5.15, 39.0], [-4.28, 5.43, 37.06], [-3.55, 7.1, 37.06], [0.54, 12.48, 37.06], [1.04, 1.36, 35.14], [-4.14, 5.17, 35.1], [-4.24, 5.39, 33.17], [-3.54, 7.1, 33.13], [0.55, 12.47, 33.16], [0.99, 1.36, 31.37], [-4.17, 5.13, 31.18]], "largest_force_eV_per_A": 0.062}, "notes_on_the_results": {"warnings": ["Ag₂SiS₃'s bare levels, and so the dipole, are those of its partly filled plane, and may be far from a real surface's. So may the line-up, where the crystals hardly bond.", "In the slab of BaTiO₃, the elements' potentials have shifted from the bulk's by amounts that differ by 0.73 eV, and their mean places its edges.", "The joined cell has rearranged, moving an atom of Ag in Ag₂SiS₃ by 2.4 Å, and another search could end elsewhere."]}, "run_times": ["structure search with the learned potential PET-MAD and D3 (221 atoms): 840 s on 16 vCPUs (Intel Xeon).", "r²SCAN+rVV10 potentials and edges of a bulk crystal in our DFT code, 2 runs (5 to 24 atoms): 13 to 17 s each on 16 vCPUs (AMD EPYC, Intel Xeon).", "HSE06 band edges of a bulk crystal in our DFT code (24 atoms): 30 s on 60 vCPUs (AMD EPYC).", "HSE06 band edges of a bulk crystal in our DFT code (5 atoms): 19 s on 16 vCPUs (Intel Xeon).", "r²SCAN+rVV10 relaxation of a slab in our DFT code, 7 runs (96 to 221 atoms): 58 to 1,386 s each on 16 vCPUs (AMD EPYC).", "r²SCAN+rVV10 single point of a slab in our DFT code, 7 runs (96 to 221 atoms): 24 to 305 s each on 16 vCPUs (AMD EPYC, Intel Xeon)."]}